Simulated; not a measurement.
{"property": "local vibrational modes of a defect", "host": "zinc-blende InP", "formula": "InP", "defect": "C on a site of P paired with P on a site of In", "symbol": "C_P–P_In", "charge": "+1", "space_group_of_the_host": "F-43m", "series": ["Local modes of C on a site of P paired with another defect, in zinc-blende InP", "Local modes of C_P–P_In in zinc-blende InP, by charge", "Local modes of C_P–P_In(+1) across hosts"], "method": "Every value is calculated by DFT, and not measured, in the plane-wave PAW program VASP 6.6.1, and is in the meta-GGA r²SCAN unless it's under another method's name. The cell has 64 sites, on the lattice of r²SCAN in our DFT code, with a shifted 2×2×2 k-mesh, a cutoff of 500 eV and the PAW files C_GW_new, In_d and P_GW. Its charge has a uniform background, and its forces no correction for that. Each run began with a rough one in PBEsol, from neutral atoms, whose mismatch in charge can set off a BRMIX warning there. The form and spin that it starts from were the lowest at this charge in HSE06, in a search of many sites, shapes and spins in our DFT code, on an earlier build, in which this charge is stable for some Fermi levels. That leaves out states whose carrier spreads into the host's bands. Such a search misses a lower form in about 4% of cases. r²SCAN relaxed that start, and moved each light atom (P#2 and C#1) by ±0.02 Å along three axes. The other force constants began as the perfect supercell's in r²SCAN, with guessed springs for new bonds. Those that a local mode needs were then calculated, by further moves along it, until at least 95% of it lay along calculated moves. That analysis is by our own code. To compare methods, r²SCAN, the screened hybrid HSE06 and the GGAs PBEsol and RPBE were each set to relax the defect in a cell of 64 sites with one k-point, and to move it there along the highest of those modes, up to three (only the highest of a degenerate set), allowing for a small change in their shape. All keep that one lattice. Each method's own would change its values. There is no dispersion term, spin–orbit coupling, temperature or zero-point expansion of the lattice.", "lab_check": "For modes of heavier atoms, r²SCAN passed a check against 45 measured lines in semiconductors, with none in an oxide. It found no mode for one. Its harmonic values of the rest were 2.0% off on average and 9% at worst, and its changes between defects in one host were 8% off, with the right sign in 269 of the 270 that were over 3%. HSE06 was about 2% off, and PBEsol and RPBE 3 to 4% too low. Over both H and heavier atoms, 45 isotope shifts were 4.6% off. Most of the measured lines were read in abstracts, reviews and tables, and no mode in a gap of the host's bands was among them.", "known_error": "No larger cell was tried in this host. In silicon, a cell of this size with this k-mesh mostly gave wavenumbers up to 3% lower than one of 216 sites, and another structure for H beside Pt or Ag. Harder PAW files at 950 eV changed 115 defects' modes by 0.5% on average and 7% at most. Moving every atom changed three defects' by at most 0.2%. A mode near a band's edge can count as local in one cell and not in another, and one can be missed if it's weakly localised, above all in a gap, or if it lies mostly on a displaced neighbour. Under 1,000 cm⁻¹ HSE06's values, which come from its forces, are now and then rough. ", "definitions": "A local mode here lies outside the perfect crystal's phonon bands (over 1% above their top, or in a gap and 2.5% clear of them), and has at least 30% of its kinetic energy on the light atoms and their neighbours. The defect's other atoms may have modes of their own, which are given apart, and only where they were calculated and lie over 2% above the bands. The point group is that of the atoms within about 3 Å of the defect, to 0.05 Å. Modes that it makes degenerate are given as one, at their mean, since the cell's shape and its k-points can split them, and can lower the point group too. Wavenumbers are harmonic unless they're called anharmonic, and are for each element's commonest isotope. Whether a mode shows in infrared absorption or Raman scattering isn't calculated. A light atom's force constants and own wavenumbers are with every other atom held, along its three principal axes, and aren't lines of a spectrum. Its quartiles are those of the wavenumbers among which its kinetic energy along that axis is shared once all atoms move. Inside the host's bands these are rough, since they rest mostly on the perfect crystal's force constants, and are no sharp lines. A small v is a vacancy.", "notes": ["In the run with a net spin of 2 μB the energy stopped changing before the density was self-consistent, so that energy is rough.", "It may have further local modes, whose calculation didn't settle."], "structure_in_r²SCAN": {"shape": "One C lies 0.41 Å from a 4-fold site of P, with 1 P at 1.79 Å and 3 In at 2.38 Å. One P lies 0.35 Å from a 4-fold site of In, with 1 C at 1.79 Å and 3 P at 2.33 Å. Those two atoms are 1.79 Å apart.", "point_group": "C3v", "atoms_Å": {"C#1": "0.000 0.000 0.000", "P#2": "1.037 -1.036 1.036", "P#3": "-0.092 -2.478 2.478", "P#4": "2.480 -2.480 -0.092", "P#5": "2.481 0.092 2.480", "In#6": "1.157 1.467 -1.467", "In#7": "-1.467 -1.156 -1.470", "In#8": "-1.468 1.470 1.155"}, "largest_force_left_eV/Å": 0.006}, "electrons_in_r²SCAN": {"net_spin_μB": 0, "least_gap_within_one_spin_at_the_k_point_eV": 1.31, "energies_of_other_net_spins_above_it_unrelaxed_with_64_sites_and_one_k_point_eV": {"2 μB": 1.32}}, "top_of_the_host's_phonon_bands_in_r²SCAN": "341 cm⁻¹, from the force constants of a perfect cell of 216 sites. Those lack the long-range field of the longest longitudinal optical waves, which may lie higher, or in a gap. Without that field a gap among the optical bands can also close, and a mode in it then isn't listed.", "local_modes": [{"r²SCAN_wavenumber_cm⁻¹": 660, "degeneracy": 1, "lies": "93% above the host's phonon bands", "motion": "It mainly stretches P#2–C#1.", "shares_of_its_kinetic_energy": {"C#1": 0.8, "P#2": 0.2}, "moves_for_a_longest_of_1": {"C#1": "-0.58 0.58 -0.58", "P#2": "0.18 -0.18 0.18"}, "changes_of_bonds_with_those_moves": {"C#1–P#2": 1.31, "P#2–P#3": -0.12, "P#2–P#4": -0.12, "P#2–P#5": -0.12, "C#1–In#6": -0.43, "C#1–In#7": -0.43, "C#1–In#8": -0.43}, "direction_of_C#1's_move": "0° from a ⟨111⟩ direction", "isotopes_in_r²SCAN": [{"change": "¹³C in place of ¹²C at C#1", "wavenumber_cm⁻¹": 639, "shift_cm⁻¹": -20.6}], "by_method_with_64_sites_and_one_k_point_cm⁻¹": {"r²SCAN": 663, "HSE06": 661, "PBEsol": 654, "RPBE": 661}, "methods'_range_as_%_of_their_mean": 1.4}, {"r²SCAN_wavenumber_cm⁻¹": 456, "degeneracy": 2, "split_in_this_cell_into_cm⁻¹": [456, 455], "lies": "34% above the host's phonon bands", "shares_of_its_kinetic_energy": {"C#1": 0.82, "P#2": 0.14}, "isotopes_in_r²SCAN": [{"change": "¹³C in place of ¹²C at C#1", "wavenumber_cm⁻¹": 441, "shift_cm⁻¹": -14.4}], "by_method_with_64_sites_and_one_k_point_cm⁻¹": {"r²SCAN": 454, "HSE06": 470, "PBEsol": 444, "RPBE": 450}, "methods'_range_as_%_of_their_mean": 5.7}, {"r²SCAN_wavenumber_cm⁻¹": 348, "degeneracy": 1, "lies": "2% above the host's phonon bands, but so near them that the longest longitudinal optical waves, which the cell lacks, may reach it", "shares_of_its_kinetic_energy": {"P#2": 0.29, "P#3": 0.11, "P#4": 0.1, "P#5": 0.1, "C#1": 0.07}, "moves_for_a_longest_of_1": {"C#1": "-0.45 0.47 -0.47", "P#2": "-0.54 0.59 -0.59", "P#3": "0.25 -0.39 0.39", "P#4": "0.36 -0.37 0.28", "P#5": "0.36 -0.28 0.37", "In#6": "-0.05 -0.06 0.06", "In#7": "0.06 0.05 0.06", "In#8": "0.06 -0.06 -0.05"}, "changes_of_bonds_with_those_moves": {"C#1–P#2": -0.2, "P#2–P#3": 0.83, "P#2–P#4": 0.73, "P#2–P#5": 0.74, "C#1–In#6": -0.46, "C#1–In#7": -0.44, "C#1–In#8": -0.44}, "direction_of_P#2's_move": "2° from a ⟨111⟩ direction", "isotopes_in_r²SCAN": [{"change": "¹³C in place of ¹²C at C#1", "wavenumber_cm⁻¹": 347, "shift_cm⁻¹": -1.0}], "by_method_with_64_sites_and_one_k_point_cm⁻¹": {"r²SCAN": 348, "HSE06": 355, "PBEsol": 336, "RPBE": 346}, "methods'_range_as_%_of_their_mean": 5.5}, {"r²SCAN_wavenumber_cm⁻¹": 284, "degeneracy": 1, "lies": "in the gap between the host's phonon bands, from 179 to 295 cm⁻¹", "motion": "It's mostly a motion of other atoms, with under a tenth of its kinetic energy on P#2 and C#1.", "shares_of_its_kinetic_energy": {"P#5": 0.27, "P#4": 0.23, "P#3": 0.19}, "moves_for_a_longest_of_1": {"C#1": "-0.08 0.05 -0.06", "P#2": "-0.13 0.12 -0.12", "P#3": "-0.77 -0.30 0.19", "P#4": "0.16 -0.28 -0.87", "P#5": "0.21 0.94 0.25"}, "changes_of_bonds_with_those_moves": {"C#1–P#2": -0.11, "P#2–P#3": 0.76, "P#2–P#4": 0.79, "P#2–P#5": 0.84}}, {"r²SCAN_wavenumber_cm⁻¹": 267, "degeneracy": 1, "lies": "in the gap between the host's phonon bands, from 179 to 295 cm⁻¹", "motion": "It's mostly a motion of other atoms, with under a tenth of its kinetic energy on P#2 and C#1.", "shares_of_its_kinetic_energy": {"P#5": 0.3, "P#3": 0.29, "P#4": 0.28}, "moves_for_a_longest_of_1": {"P#3": "-0.01 -0.69 -0.70", "P#4": "0.64 0.73 -0.06", "P#5": "-0.65 -0.08 0.76"}}, {"r²SCAN_wavenumber_cm⁻¹": 263, "degeneracy": 2, "split_in_this_cell_into_cm⁻¹": [264, 262], "lies": "in the gap between the host's phonon bands, from 179 to 295 cm⁻¹", "motion": "It's mostly a motion of other atoms, with under a tenth of its kinetic energy on P#2 and C#1.", "shares_of_its_kinetic_energy": {"P#3": 0.28, "P#5": 0.28, "P#4": 0.28}}, {"r²SCAN_wavenumber_cm⁻¹": 210, "degeneracy": 1, "lies": "in the gap between the host's phonon bands, from 179 to 295 cm⁻¹", "shares_of_its_kinetic_energy": {"P#2": 0.24, "P#3": 0.24, "P#5": 0.14, "P#4": 0.11, "C#1": 0.07, "In#6": 0.04, "In#7": 0.02}, "moves_for_a_longest_of_1": {"C#1": "0.40 -0.49 0.56", "P#2": "0.36 -0.59 0.72", "P#3": "-0.01 -0.67 0.74", "P#4": "0.37 -0.48 0.30", "P#5": "0.46 -0.17 0.60", "In#6": "0.04 0.15 -0.15", "In#7": "-0.09 -0.01 -0.12", "In#8": "-0.08 0.10 0.02"}, "changes_of_bonds_with_those_moves": {"C#1–P#2": 0.13, "P#2–P#3": 0.24, "P#2–P#4": 0.15, "P#2–P#5": 0.18, "C#1–In#6": 0.66, "C#1–In#7": 0.49, "C#1–In#8": 0.4}, "direction_of_P#2's_move": "15° from a ⟨111⟩ direction", "isotopes_in_r²SCAN": [{"change": "¹³C in place of ¹²C at C#1", "wavenumber_cm⁻¹": 210, "shift_cm⁻¹": -0.6}]}, {"r²SCAN_wavenumber_cm⁻¹": 204, "degeneracy": 2, "split_in_this_cell_into_cm⁻¹": [206, 203], "lies": "in the gap between the host's phonon bands, from 179 to 295 cm⁻¹", "shares_of_its_kinetic_energy": {"P#2": 0.22, "P#4": 0.2, "P#5": 0.17, "P#3": 0.14, "C#1": 0.02}, "isotopes_in_r²SCAN": [{"change": "¹³C in place of ¹²C at C#1", "wavenumber_cm⁻¹": 204, "shift_cm⁻¹": -0.2}]}], "light_atoms_in_r²SCAN": [{"atom": "P#2", "neighbours_Å": {"C#1": 1.795, "P#3": 2.332, "P#4": 2.333, "P#5": 2.333}, "principal_axes": [{"axis": "-0.58 0.58 -0.58", "force_constant_eV/Å²": 17.1, "own_wavenumber_cm⁻¹": 388, "quartiles_cm⁻¹": [210, 340, 350]}, {"axis": "0.82 0.42 -0.40", "force_constant_eV/Å²": 11.0, "own_wavenumber_cm⁻¹": 311, "quartiles_cm⁻¹": [200, 310, 340]}, {"axis": "-0.01 0.70 0.71", "force_constant_eV/Å²": 11.0, "own_wavenumber_cm⁻¹": 311, "quartiles_cm⁻¹": [210, 310, 340]}]}, {"atom": "C#1", "neighbours_Å": {"P#2": 1.795, "In#6": 2.375, "In#7": 2.377, "In#8": 2.377}, "principal_axes": [{"axis": "-0.58 0.58 -0.58", "force_constant_eV/Å²": 16.0, "own_wavenumber_cm⁻¹": 603, "quartiles_cm⁻¹": [660, 660, 660]}, {"axis": "0.80 0.55 -0.24", "force_constant_eV/Å²": 8.16, "own_wavenumber_cm⁻¹": 430, "quartiles_cm⁻¹": [460, 460, 460]}, {"axis": "-0.18 0.60 0.78", "force_constant_eV/Å²": 8.14, "own_wavenumber_cm⁻¹": 430, "quartiles_cm⁻¹": [460, 460, 460]}]}], "bonds_by_method_with_64_sites_and_one_k_point_Å": {"C#1–P#2": {"r²SCAN": 1.79, "HSE06": 1.799, "PBEsol": 1.799, "RPBE": 1.8}}, "host_crystal": {"primitive_cell_Å": ["2.9534 -2.9534 0.0000", "-2.9534 0.0000 -2.9533", "2.9534 2.9534 0.0000"], "supercell_matrices": {"64 sites": [[-2, -4, -2], [-2, 0, 2], [-2, 0, -2]]}}, "run_times": ["r²SCAN relaxation, force constants and local modes, in VASP, in the small cell, on a 2×2×2 k-mesh (64 atoms): 14,216 s on 32 vCPUs (AMD EPYC).", "r²SCAN relaxation and displacements, in VASP, in the small cell (64 atoms): 945 s on 16 vCPUs (Intel Xeon).", "HSE06 relaxation and displacements, in VASP, in the small cell (64 atoms): 3,939 s on 32 vCPUs (AMD EPYC).", "PBEsol relaxation and displacements, in VASP, in the small cell (64 atoms): 546 s on 16 vCPUs (AMD EPYC).", "RPBE relaxation and displacements, in VASP, in the small cell (64 atoms): 677 s on 16 vCPUs (AMD EPYC).", "r²SCAN single point at another spin, in VASP, in the small cell (64 atoms): 247 s on 16 vCPUs (AMD EPYC)."]}